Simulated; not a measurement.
{"series": "Thermal ALD from Rh(Me-amd)(CO)2 and SiH4", "what_changes": "the film or its face", "about": "These values are gathered from the members' own records, and the series may have further members that aren't given here. A pair of members is compared in the methods that have both. The methods disagree on it if two put it in opposite orders, each by more than any stated margin, and it's otherwise too close to tell if one is within that margin. Signs are counted likewise. A percentage is null where the mean size is within the margin. Agreement between methods doesn't show that they're right.", "quantities": [{"quantity": "the lowest temperature at which the precursor by itself goes on depositing its metal, or a carbide, nitride, oxide or phosphide of it, in K", "methods_and_checks": ["Our own mean-field simulations of thermal ALD on one face of the film, every 25 °C from 50 to 650 °C, with rate constants from plane-wave DFT: rev-vdW-DF2's structures and vibrations, and each functional's single points. Doses are 10 Pa of the precursor for 2 s and 100 Pa of each co-reactant for 10 s. optB88-vdW is close kin to rev-vdW-DF2, and RPBE has no dispersion, which can give a molecule a false barrier to landing. The model has only the film's own surface and buries free carbon only where a quantity says so, so it can miss the decomposition that ends a real window. It assumes that by-products never return, so that an uphill cycle can run, that a dose of Si or B limits itself, and that just one layer of a compound film can react in a cycle, and mixes freely. It also assumes that H and a co-reactant's own species don't crowd the precursor's, though in DFT's layers they do. Many windows rest on that, so a note gives rev-vdW-DF2's value with shared crowding where it differs. Each cycle has its own list of steps, whose choice can change a carbon-bearing precursor's growth hundreds of times, and decide whether there is any. A full layer can jam, since a step's products need their whole size in it, which can give a false lack of growth. Growth can be very sensitive to those sizes: making one residue 7% smaller cut one cycle's a hundredfold, and giving fragments that differ only in H their own sizes, in place of one, moved some onsets by over 200 K, in several functionals alike. Growth counts as the film's where it's near its composition, the precursor doesn't go on depositing with its residues, and no one foreign solid stays favoured, with over one atom a nm² of its foreign elements on the face, through all the doses (in unlimited growth, the precursor's) of the last cycle, or of most of the last ones where they swing. One usually is after some dose, so a real film may be impure. Growth doesn't count as self-limited where a longer dose of the precursor, or of a co-reactant with Al or Zn, was found to raise the deposit steeply, to several layers. All four functionals put every checked deposition from a halide, a carbonyl or RuO4 too far uphill, by about half of its enthalpy's mean size, so a lack of growth, or etching, may be false even where they agree. This model missed our pass mark against published processes (70% of each outcome right, and temperatures within 50 K, better than guessing their median and 75% in order). So did an earlier version, whose cases guided its changes. It ran at its own doses, on flat faces, and is fitted to no case, but wasn't built blind to any. Growth counted, self-limited or not, at any temperature that the paper tried, unless one foreign solid stayed favoured. The figures are rev-vdW-DF2's. Its new cases are too few for a pass. Of 6 processes that grew the metal, it grew it in 3, but all of those are just old cases with one more dose. In 6 that grew an oxide or a nitride, it grew no metal, but nothing else either. For 7 precursors, its temperatures of decomposition were a mean 219 K from the published ones (42% of the absolute temperature; +162 K with its sign), or 120 K (23%; +40 K) if their carbon can become graphite, against 85 K for guessing their median. Many of the published ones are only upper bounds, and one is disputed. On the old cases, which are no test of the changes, it grew the metal in 19 of the 24 that did (RPBE in 4, and rev-vdW-DF2 in 2 if every adsorbate crowds every other), and wrongly in 3 of the 11 that didn't. It was off by 78 K (16%; +58 K) in 18 lowest reported temperatures of growth, against 47 K for guessing, and by 267 K (50%; +255 K) in 8 of decomposition, or 126 K (24%; +37 K) with graphite, against 86 K. Temperatures outside 50 to 650 °C count as those ends, and without graphite 9 of the 15 precursors didn't decompose below 650 °C. Most of the processes that grew the metal burn the ligands of Ru, Rh or Ir, and none confirms the model's growth from a chloride, or of a silicide or an aluminide. The model also missed our pass mark on published processes for Co, Cu, Ni, Pt, W and four nitrides, with no silicide or aluminide among them. They were listed beforehand, but the model was then changed after runs on closely related cycles, and a few weren't calculated. In rev-vdW-DF2 it grew the metal in 13 of 15 that did (7 if every adsorbate crowds every other, and 4 in RPBE), though two of those were only a Cu precursor's own decomposition. The count stayed at 13 until more of nitrogen's steps were added, which made it 14, but that came after these results had been seen, so the gain is no test. It grew the metal in just 2 of 12 more that had been set aside as poorer tests. It grew a conducting nitride in 2 of 10 that did, and only from 450 °C. Of 28 that gave an oxide, another nitride or nothing, it wrongly grew the conductor in 11 (4 with that crowding), and nothing in 14. With O₂ or O₃ as the only co-reactant, all 12 processes of Co, Cu, Ni and W really gave oxides, but it gave the metal in 7. It was off by a mean 122 K (23% of the absolute temperature; +89 K with its sign) in 11 lowest reported temperatures of growth, most of all on the nitrides, against 79 K for guessing their median. In 11 temperatures of decomposition, many only bounds and none on Cu or Ni, it was off by 264 K (51%; +264 K), or 135 K (26%; +84 K) with graphite, against 66 K. Those figures count as 650 °C the 2 that didn't grow below that, and the 7 that didn't decompose (1 with graphite)."], "members": [{"member": "MnP-type RhSi(011)", "note": "Any metal from the precursor by itself grows at this compound face's rates, though it would soon cover the face, so such growth may be false. As the precursor lands, a ligand already lets go of much of its hold on the metal, so its binding includes that, and its first barriers aren't those of the whole molecule. Whether a search finds such a form is partly chance, and can make similar precursors' binding differ by over 2 eV. The precursor's carbon has no sink in the model's main runs, so any that stays shuts the face, and limits the growth by assumption. A lack of deposition by the precursor alone, or a window's upper end, is therefore no sign that it's stable. In the other limit, if its carbon can also become graphite with no barrier, which may be too easy, the precursor alone first goes on depositing at 175 °C in rev-vdW-DF2. Only bare C atoms and chains become graphite, so any other fragments can jam the face, and delay that by over 100 K.", "rev-vdW-DF2": 448.0, "r²SCAN+rVV10": 473.0, "optB88-vdW": 423.0, "RPBE": 473.0}, {"member": "Rh(111)", "note": "The precursor's carbon has no sink in the model's main runs, so any that stays shuts the face, and limits the growth by assumption. A lack of deposition by the precursor alone, or a window's upper end, is therefore no sign that it's stable. In the other limit, if its carbon can also become graphite with no barrier, which may be too easy, the precursor alone first goes on depositing at 275 °C in rev-vdW-DF2. Only bare C atoms and chains become graphite, so any other fragments can jam the face, and delay that by over 100 K.", "rev-vdW-DF2": 548.0, "r²SCAN+rVV10": 573.0, "optB88-vdW": 548.0, "RPBE": 373.0}], "agreement": {"margin": 25.0, "all methods but RPBE": {"on_each_member's_sign": {"agree": 2, "disagree": 0}, "on_each_pair's_order": {"agree": 1, "disagree": 0}}, "all methods": {"on_each_member's_sign": {"agree": 2, "disagree": 0}, "on_each_pair's_order": {"agree": 0, "disagree": 1}}, "r²SCAN+rVV10 against rev-vdW-DF2": {"on_each_member's_sign": {"agree": 2, "disagree": 0}, "on_each_pair's_order": {"agree": 1, "disagree": 0}, "mean_difference": 25.0, "mean_absolute_difference_as_percent_of_the_mean_size": 5.0, "mean_absolute_difference_in_changes_between_members_as_percent_of_their_mean_size": 0.0}, "optB88-vdW against rev-vdW-DF2": {"on_each_member's_sign": {"agree": 2, "disagree": 0}, "on_each_pair's_order": {"agree": 1, "disagree": 0}, "mean_difference": -12.5, "mean_absolute_difference_as_percent_of_the_mean_size": 2.5, "mean_absolute_difference_in_changes_between_members_as_percent_of_their_mean_size": 25.0}, "RPBE against rev-vdW-DF2": {"on_each_member's_sign": {"agree": 2, "disagree": 0}, "on_each_pair's_order": {"agree": 0, "disagree": 1}, "mean_difference": -75.0, "mean_absolute_difference_as_percent_of_the_mean_size": 20.1, "mean_absolute_difference_in_changes_between_members_as_percent_of_their_mean_size": 200.0}}}, {"quantity": "the lowest temperature at which one dose of the precursor by itself leaves a C atom a nm² in broken ligands, in K", "methods_and_checks": ["Our own mean-field simulations of thermal ALD on one face of the film, every 25 °C from 50 to 650 °C, with rate constants from plane-wave DFT: rev-vdW-DF2's structures and vibrations, and each functional's single points. Doses are 10 Pa of the precursor for 2 s and 100 Pa of each co-reactant for 10 s. optB88-vdW is close kin to rev-vdW-DF2, and RPBE has no dispersion, which can give a molecule a false barrier to landing. The model has only the film's own surface and buries free carbon only where a quantity says so, so it can miss the decomposition that ends a real window. It assumes that by-products never return, so that an uphill cycle can run, that a dose of Si or B limits itself, and that just one layer of a compound film can react in a cycle, and mixes freely. It also assumes that H and a co-reactant's own species don't crowd the precursor's, though in DFT's layers they do. Many windows rest on that, so a note gives rev-vdW-DF2's value with shared crowding where it differs. Each cycle has its own list of steps, whose choice can change a carbon-bearing precursor's growth hundreds of times, and decide whether there is any. A full layer can jam, since a step's products need their whole size in it, which can give a false lack of growth. Growth can be very sensitive to those sizes: making one residue 7% smaller cut one cycle's a hundredfold, and giving fragments that differ only in H their own sizes, in place of one, moved some onsets by over 200 K, in several functionals alike. Growth counts as the film's where it's near its composition, the precursor doesn't go on depositing with its residues, and no one foreign solid stays favoured, with over one atom a nm² of its foreign elements on the face, through all the doses (in unlimited growth, the precursor's) of the last cycle, or of most of the last ones where they swing. One usually is after some dose, so a real film may be impure. Growth doesn't count as self-limited where a longer dose of the precursor, or of a co-reactant with Al or Zn, was found to raise the deposit steeply, to several layers. All four functionals put every checked deposition from a halide, a carbonyl or RuO4 too far uphill, by about half of its enthalpy's mean size, so a lack of growth, or etching, may be false even where they agree. This model missed our pass mark against published processes (70% of each outcome right, and temperatures within 50 K, better than guessing their median and 75% in order). So did an earlier version, whose cases guided its changes. It ran at its own doses, on flat faces, and is fitted to no case, but wasn't built blind to any. Growth counted, self-limited or not, at any temperature that the paper tried, unless one foreign solid stayed favoured. The figures are rev-vdW-DF2's. Its new cases are too few for a pass. Of 6 processes that grew the metal, it grew it in 3, but all of those are just old cases with one more dose. In 6 that grew an oxide or a nitride, it grew no metal, but nothing else either. For 7 precursors, its temperatures of decomposition were a mean 219 K from the published ones (42% of the absolute temperature; +162 K with its sign), or 120 K (23%; +40 K) if their carbon can become graphite, against 85 K for guessing their median. Many of the published ones are only upper bounds, and one is disputed. On the old cases, which are no test of the changes, it grew the metal in 19 of the 24 that did (RPBE in 4, and rev-vdW-DF2 in 2 if every adsorbate crowds every other), and wrongly in 3 of the 11 that didn't. It was off by 78 K (16%; +58 K) in 18 lowest reported temperatures of growth, against 47 K for guessing, and by 267 K (50%; +255 K) in 8 of decomposition, or 126 K (24%; +37 K) with graphite, against 86 K. Temperatures outside 50 to 650 °C count as those ends, and without graphite 9 of the 15 precursors didn't decompose below 650 °C. Most of the processes that grew the metal burn the ligands of Ru, Rh or Ir, and none confirms the model's growth from a chloride, or of a silicide or an aluminide. The model also missed our pass mark on published processes for Co, Cu, Ni, Pt, W and four nitrides, with no silicide or aluminide among them. They were listed beforehand, but the model was then changed after runs on closely related cycles, and a few weren't calculated. In rev-vdW-DF2 it grew the metal in 13 of 15 that did (7 if every adsorbate crowds every other, and 4 in RPBE), though two of those were only a Cu precursor's own decomposition. The count stayed at 13 until more of nitrogen's steps were added, which made it 14, but that came after these results had been seen, so the gain is no test. It grew the metal in just 2 of 12 more that had been set aside as poorer tests. It grew a conducting nitride in 2 of 10 that did, and only from 450 °C. Of 28 that gave an oxide, another nitride or nothing, it wrongly grew the conductor in 11 (4 with that crowding), and nothing in 14. With O₂ or O₃ as the only co-reactant, all 12 processes of Co, Cu, Ni and W really gave oxides, but it gave the metal in 7. It was off by a mean 122 K (23% of the absolute temperature; +89 K with its sign) in 11 lowest reported temperatures of growth, most of all on the nitrides, against 79 K for guessing their median. In 11 temperatures of decomposition, many only bounds and none on Cu or Ni, it was off by 264 K (51%; +264 K), or 135 K (26%; +84 K) with graphite, against 66 K. Those figures count as 650 °C the 2 that didn't grow below that, and the 7 that didn't decompose (1 with graphite)."], "members": [{"member": "MnP-type RhSi(011)", "note": "Perhaps lower in rev-vdW-DF2, r²SCAN+rVV10, optB88-vdW and RPBE. With shared crowding, 423 K. Any metal from the precursor by itself grows at this compound face's rates, though it would soon cover the face, so such growth may be false. As the precursor lands, a ligand already lets go of much of its hold on the metal, so its binding includes that, and its first barriers aren't those of the whole molecule. Whether a search finds such a form is partly chance, and can make similar precursors' binding differ by over 2 eV. The precursor's carbon has no sink in the model's main runs, so any that stays shuts the face, and limits the growth by assumption. A lack of deposition by the precursor alone, or a window's upper end, is therefore no sign that it's stable. In the other limit, if its carbon can also become graphite with no barrier, which may be too easy, the precursor alone first goes on depositing at 175 °C in rev-vdW-DF2. Only bare C atoms and chains become graphite, so any other fragments can jam the face, and delay that by over 100 K.", "rev-vdW-DF2": 323.0, "r²SCAN+rVV10": 323.0, "optB88-vdW": 323.0, "RPBE": 323.0}, {"member": "Rh(111)", "note": "Perhaps lower in rev-vdW-DF2, r²SCAN+rVV10, optB88-vdW and RPBE. The precursor's carbon has no sink in the model's main runs, so any that stays shuts the face, and limits the growth by assumption. A lack of deposition by the precursor alone, or a window's upper end, is therefore no sign that it's stable. In the other limit, if its carbon can also become graphite with no barrier, which may be too easy, the precursor alone first goes on depositing at 275 °C in rev-vdW-DF2. Only bare C atoms and chains become graphite, so any other fragments can jam the face, and delay that by over 100 K.", "rev-vdW-DF2": 323.0, "r²SCAN+rVV10": 323.0, "optB88-vdW": 323.0, "RPBE": 323.0}], "agreement": {"margin": 25.0, "all methods but RPBE": {"on_each_member's_sign": {"agree": 2, "disagree": 0}, "on_each_pair's_order": {"agree": 0, "disagree": 0, "too_close_to_tell": 1}}, "all methods": {"on_each_member's_sign": {"agree": 2, "disagree": 0}, "on_each_pair's_order": {"agree": 0, "disagree": 0, "too_close_to_tell": 1}}, "r²SCAN+rVV10 against rev-vdW-DF2": {"on_each_member's_sign": {"agree": 2, "disagree": 0}, "on_each_pair's_order": {"agree": 0, "disagree": 0, "too_close_to_tell": 1}, "mean_difference": 0.0, "mean_absolute_difference_as_percent_of_the_mean_size": 0.0, "mean_absolute_difference_in_changes_between_members_as_percent_of_their_mean_size": null}, "optB88-vdW against rev-vdW-DF2": {"on_each_member's_sign": {"agree": 2, "disagree": 0}, "on_each_pair's_order": {"agree": 0, "disagree": 0, "too_close_to_tell": 1}, "mean_difference": 0.0, "mean_absolute_difference_as_percent_of_the_mean_size": 0.0, "mean_absolute_difference_in_changes_between_members_as_percent_of_their_mean_size": null}, "RPBE against rev-vdW-DF2": {"on_each_member's_sign": {"agree": 2, "disagree": 0}, "on_each_pair's_order": {"agree": 0, "disagree": 0, "too_close_to_tell": 1}, "mean_difference": 0.0, "mean_absolute_difference_as_percent_of_the_mean_size": 0.0, "mean_absolute_difference_in_changes_between_members_as_percent_of_their_mean_size": null}}}, {"quantity": "the lowest temperature at which the precursor by itself goes on depositing if its carbon can also become graphite with no barrier, in K", "methods_and_checks": ["Our own mean-field simulations of thermal ALD on one face of the film, every 25 °C from 50 to 650 °C, with rate constants from plane-wave DFT: rev-vdW-DF2's structures and vibrations, and each functional's single points. Doses are 10 Pa of the precursor for 2 s and 100 Pa of each co-reactant for 10 s. optB88-vdW is close kin to rev-vdW-DF2, and RPBE has no dispersion, which can give a molecule a false barrier to landing. The model has only the film's own surface and buries free carbon only where a quantity says so, so it can miss the decomposition that ends a real window. It assumes that by-products never return, so that an uphill cycle can run, that a dose of Si or B limits itself, and that just one layer of a compound film can react in a cycle, and mixes freely. It also assumes that H and a co-reactant's own species don't crowd the precursor's, though in DFT's layers they do. Many windows rest on that, so a note gives rev-vdW-DF2's value with shared crowding where it differs. Each cycle has its own list of steps, whose choice can change a carbon-bearing precursor's growth hundreds of times, and decide whether there is any. A full layer can jam, since a step's products need their whole size in it, which can give a false lack of growth. Growth can be very sensitive to those sizes: making one residue 7% smaller cut one cycle's a hundredfold, and giving fragments that differ only in H their own sizes, in place of one, moved some onsets by over 200 K, in several functionals alike. Growth counts as the film's where it's near its composition, the precursor doesn't go on depositing with its residues, and no one foreign solid stays favoured, with over one atom a nm² of its foreign elements on the face, through all the doses (in unlimited growth, the precursor's) of the last cycle, or of most of the last ones where they swing. One usually is after some dose, so a real film may be impure. Growth doesn't count as self-limited where a longer dose of the precursor, or of a co-reactant with Al or Zn, was found to raise the deposit steeply, to several layers. All four functionals put every checked deposition from a halide, a carbonyl or RuO4 too far uphill, by about half of its enthalpy's mean size, so a lack of growth, or etching, may be false even where they agree. This model missed our pass mark against published processes (70% of each outcome right, and temperatures within 50 K, better than guessing their median and 75% in order). So did an earlier version, whose cases guided its changes. It ran at its own doses, on flat faces, and is fitted to no case, but wasn't built blind to any. Growth counted, self-limited or not, at any temperature that the paper tried, unless one foreign solid stayed favoured. The figures are rev-vdW-DF2's. Its new cases are too few for a pass. Of 6 processes that grew the metal, it grew it in 3, but all of those are just old cases with one more dose. In 6 that grew an oxide or a nitride, it grew no metal, but nothing else either. For 7 precursors, its temperatures of decomposition were a mean 219 K from the published ones (42% of the absolute temperature; +162 K with its sign), or 120 K (23%; +40 K) if their carbon can become graphite, against 85 K for guessing their median. Many of the published ones are only upper bounds, and one is disputed. On the old cases, which are no test of the changes, it grew the metal in 19 of the 24 that did (RPBE in 4, and rev-vdW-DF2 in 2 if every adsorbate crowds every other), and wrongly in 3 of the 11 that didn't. It was off by 78 K (16%; +58 K) in 18 lowest reported temperatures of growth, against 47 K for guessing, and by 267 K (50%; +255 K) in 8 of decomposition, or 126 K (24%; +37 K) with graphite, against 86 K. Temperatures outside 50 to 650 °C count as those ends, and without graphite 9 of the 15 precursors didn't decompose below 650 °C. Most of the processes that grew the metal burn the ligands of Ru, Rh or Ir, and none confirms the model's growth from a chloride, or of a silicide or an aluminide. The model also missed our pass mark on published processes for Co, Cu, Ni, Pt, W and four nitrides, with no silicide or aluminide among them. They were listed beforehand, but the model was then changed after runs on closely related cycles, and a few weren't calculated. In rev-vdW-DF2 it grew the metal in 13 of 15 that did (7 if every adsorbate crowds every other, and 4 in RPBE), though two of those were only a Cu precursor's own decomposition. The count stayed at 13 until more of nitrogen's steps were added, which made it 14, but that came after these results had been seen, so the gain is no test. It grew the metal in just 2 of 12 more that had been set aside as poorer tests. It grew a conducting nitride in 2 of 10 that did, and only from 450 °C. Of 28 that gave an oxide, another nitride or nothing, it wrongly grew the conductor in 11 (4 with that crowding), and nothing in 14. With O₂ or O₃ as the only co-reactant, all 12 processes of Co, Cu, Ni and W really gave oxides, but it gave the metal in 7. It was off by a mean 122 K (23% of the absolute temperature; +89 K with its sign) in 11 lowest reported temperatures of growth, most of all on the nitrides, against 79 K for guessing their median. In 11 temperatures of decomposition, many only bounds and none on Cu or Ni, it was off by 264 K (51%; +264 K), or 135 K (26%; +84 K) with graphite, against 66 K. Those figures count as 650 °C the 2 that didn't grow below that, and the 7 that didn't decompose (1 with graphite)."], "members": [{"member": "MnP-type RhSi(011)", "note": "Any metal from the precursor by itself grows at this compound face's rates, though it would soon cover the face, so such growth may be false. As the precursor lands, a ligand already lets go of much of its hold on the metal, so its binding includes that, and its first barriers aren't those of the whole molecule. Whether a search finds such a form is partly chance, and can make similar precursors' binding differ by over 2 eV. The precursor's carbon has no sink in the model's main runs, so any that stays shuts the face, and limits the growth by assumption. A lack of deposition by the precursor alone, or a window's upper end, is therefore no sign that it's stable. In the other limit, if its carbon can also become graphite with no barrier, which may be too easy, the precursor alone first goes on depositing at 175 °C in rev-vdW-DF2. Only bare C atoms and chains become graphite, so any other fragments can jam the face, and delay that by over 100 K.", "rev-vdW-DF2": 448.0, "r²SCAN+rVV10": 473.0, "optB88-vdW": 423.0, "RPBE": 473.0}, {"member": "Rh(111)", "note": "The precursor's carbon has no sink in the model's main runs, so any that stays shuts the face, and limits the growth by assumption. A lack of deposition by the precursor alone, or a window's upper end, is therefore no sign that it's stable. In the other limit, if its carbon can also become graphite with no barrier, which may be too easy, the precursor alone first goes on depositing at 275 °C in rev-vdW-DF2. Only bare C atoms and chains become graphite, so any other fragments can jam the face, and delay that by over 100 K.", "rev-vdW-DF2": 548.0, "r²SCAN+rVV10": 573.0, "optB88-vdW": 548.0, "RPBE": 373.0}], "agreement": {"margin": 25.0, "all methods but RPBE": {"on_each_member's_sign": {"agree": 2, "disagree": 0}, "on_each_pair's_order": {"agree": 1, "disagree": 0}}, "all methods": {"on_each_member's_sign": {"agree": 2, "disagree": 0}, "on_each_pair's_order": {"agree": 0, "disagree": 1}}, "r²SCAN+rVV10 against rev-vdW-DF2": {"on_each_member's_sign": {"agree": 2, "disagree": 0}, "on_each_pair's_order": {"agree": 1, "disagree": 0}, "mean_difference": 25.0, "mean_absolute_difference_as_percent_of_the_mean_size": 5.0, "mean_absolute_difference_in_changes_between_members_as_percent_of_their_mean_size": 0.0}, "optB88-vdW against rev-vdW-DF2": {"on_each_member's_sign": {"agree": 2, "disagree": 0}, "on_each_pair's_order": {"agree": 1, "disagree": 0}, "mean_difference": -12.5, "mean_absolute_difference_as_percent_of_the_mean_size": 2.5, "mean_absolute_difference_in_changes_between_members_as_percent_of_their_mean_size": 25.0}, "RPBE against rev-vdW-DF2": {"on_each_member's_sign": {"agree": 2, "disagree": 0}, "on_each_pair's_order": {"agree": 0, "disagree": 1}, "mean_difference": -75.0, "mean_absolute_difference_as_percent_of_the_mean_size": 20.1, "mean_absolute_difference_in_changes_between_members_as_percent_of_their_mean_size": 200.0}}}, {"quantity": "the width of the film's window of self-limited growth up to 400 °C, in K (25 for each temperature in it)", "methods_and_checks": ["Our own mean-field simulations of thermal ALD on one face of the film, every 25 °C from 50 to 650 °C, with rate constants from plane-wave DFT: rev-vdW-DF2's structures and vibrations, and each functional's single points. Doses are 10 Pa of the precursor for 2 s and 100 Pa of each co-reactant for 10 s. optB88-vdW is close kin to rev-vdW-DF2, and RPBE has no dispersion, which can give a molecule a false barrier to landing. The model has only the film's own surface and buries free carbon only where a quantity says so, so it can miss the decomposition that ends a real window. It assumes that by-products never return, so that an uphill cycle can run, that a dose of Si or B limits itself, and that just one layer of a compound film can react in a cycle, and mixes freely. It also assumes that H and a co-reactant's own species don't crowd the precursor's, though in DFT's layers they do. Many windows rest on that, so a note gives rev-vdW-DF2's value with shared crowding where it differs. Each cycle has its own list of steps, whose choice can change a carbon-bearing precursor's growth hundreds of times, and decide whether there is any. A full layer can jam, since a step's products need their whole size in it, which can give a false lack of growth. Growth can be very sensitive to those sizes: making one residue 7% smaller cut one cycle's a hundredfold, and giving fragments that differ only in H their own sizes, in place of one, moved some onsets by over 200 K, in several functionals alike. Growth counts as the film's where it's near its composition, the precursor doesn't go on depositing with its residues, and no one foreign solid stays favoured, with over one atom a nm² of its foreign elements on the face, through all the doses (in unlimited growth, the precursor's) of the last cycle, or of most of the last ones where they swing. One usually is after some dose, so a real film may be impure. Growth doesn't count as self-limited where a longer dose of the precursor, or of a co-reactant with Al or Zn, was found to raise the deposit steeply, to several layers. All four functionals put every checked deposition from a halide, a carbonyl or RuO4 too far uphill, by about half of its enthalpy's mean size, so a lack of growth, or etching, may be false even where they agree. This model missed our pass mark against published processes (70% of each outcome right, and temperatures within 50 K, better than guessing their median and 75% in order). So did an earlier version, whose cases guided its changes. It ran at its own doses, on flat faces, and is fitted to no case, but wasn't built blind to any. Growth counted, self-limited or not, at any temperature that the paper tried, unless one foreign solid stayed favoured. The figures are rev-vdW-DF2's. Its new cases are too few for a pass. Of 6 processes that grew the metal, it grew it in 3, but all of those are just old cases with one more dose. In 6 that grew an oxide or a nitride, it grew no metal, but nothing else either. For 7 precursors, its temperatures of decomposition were a mean 219 K from the published ones (42% of the absolute temperature; +162 K with its sign), or 120 K (23%; +40 K) if their carbon can become graphite, against 85 K for guessing their median. Many of the published ones are only upper bounds, and one is disputed. On the old cases, which are no test of the changes, it grew the metal in 19 of the 24 that did (RPBE in 4, and rev-vdW-DF2 in 2 if every adsorbate crowds every other), and wrongly in 3 of the 11 that didn't. It was off by 78 K (16%; +58 K) in 18 lowest reported temperatures of growth, against 47 K for guessing, and by 267 K (50%; +255 K) in 8 of decomposition, or 126 K (24%; +37 K) with graphite, against 86 K. Temperatures outside 50 to 650 °C count as those ends, and without graphite 9 of the 15 precursors didn't decompose below 650 °C. Most of the processes that grew the metal burn the ligands of Ru, Rh or Ir, and none confirms the model's growth from a chloride, or of a silicide or an aluminide. The model also missed our pass mark on published processes for Co, Cu, Ni, Pt, W and four nitrides, with no silicide or aluminide among them. They were listed beforehand, but the model was then changed after runs on closely related cycles, and a few weren't calculated. In rev-vdW-DF2 it grew the metal in 13 of 15 that did (7 if every adsorbate crowds every other, and 4 in RPBE), though two of those were only a Cu precursor's own decomposition. The count stayed at 13 until more of nitrogen's steps were added, which made it 14, but that came after these results had been seen, so the gain is no test. It grew the metal in just 2 of 12 more that had been set aside as poorer tests. It grew a conducting nitride in 2 of 10 that did, and only from 450 °C. Of 28 that gave an oxide, another nitride or nothing, it wrongly grew the conductor in 11 (4 with that crowding), and nothing in 14. With O₂ or O₃ as the only co-reactant, all 12 processes of Co, Cu, Ni and W really gave oxides, but it gave the metal in 7. It was off by a mean 122 K (23% of the absolute temperature; +89 K with its sign) in 11 lowest reported temperatures of growth, most of all on the nitrides, against 79 K for guessing their median. In 11 temperatures of decomposition, many only bounds and none on Cu or Ni, it was off by 264 K (51%; +264 K), or 135 K (26%; +84 K) with graphite, against 66 K. Those figures count as 650 °C the 2 that didn't grow below that, and the 7 that didn't decompose (1 with graphite)."], "members": [{"member": "MnP-type RhSi(011)", "note": "Any metal from the precursor by itself grows at this compound face's rates, though it would soon cover the face, so such growth may be false. As the precursor lands, a ligand already lets go of much of its hold on the metal, so its binding includes that, and its first barriers aren't those of the whole molecule. Whether a search finds such a form is partly chance, and can make similar precursors' binding differ by over 2 eV. The precursor's carbon has no sink in the model's main runs, so any that stays shuts the face, and limits the growth by assumption. A lack of deposition by the precursor alone, or a window's upper end, is therefore no sign that it's stable. In the other limit, if its carbon can also become graphite with no barrier, which may be too easy, the precursor alone first goes on depositing at 175 °C in rev-vdW-DF2. Only bare C atoms and chains become graphite, so any other fragments can jam the face, and delay that by over 100 K.", "rev-vdW-DF2": 0.0, "r²SCAN+rVV10": 0.0, "optB88-vdW": 0.0, "RPBE": 0.0}, {"member": "Rh(111)", "note": "The precursor's carbon has no sink in the model's main runs, so any that stays shuts the face, and limits the growth by assumption. A lack of deposition by the precursor alone, or a window's upper end, is therefore no sign that it's stable. In the other limit, if its carbon can also become graphite with no barrier, which may be too easy, the precursor alone first goes on depositing at 275 °C in rev-vdW-DF2. Only bare C atoms and chains become graphite, so any other fragments can jam the face, and delay that by over 100 K. Growth counts as self-limited at 300 °C in rev-vdW-DF2; 150 to 375 °C in RPBE, though it's unlimited at a lower temperature. Only thresholds tell the two apart, so it may still rise in step with the dose.", "rev-vdW-DF2": 0.0, "r²SCAN+rVV10": 0.0, "optB88-vdW": 0.0, "RPBE": 0.0}], "agreement": {"margin": 25.0, "all methods but RPBE": {"on_each_member's_sign": {"agree": 0, "disagree": 0, "too_close_to_tell": 2}, "on_each_pair's_order": {"agree": 0, "disagree": 0, "too_close_to_tell": 1}}, "all methods": {"on_each_member's_sign": {"agree": 0, "disagree": 0, "too_close_to_tell": 2}, "on_each_pair's_order": {"agree": 0, "disagree": 0, "too_close_to_tell": 1}}, "r²SCAN+rVV10 against rev-vdW-DF2": {"on_each_member's_sign": {"agree": 0, "disagree": 0, "too_close_to_tell": 2}, "on_each_pair's_order": {"agree": 0, "disagree": 0, "too_close_to_tell": 1}, "mean_difference": 0.0, "mean_absolute_difference_as_percent_of_the_mean_size": null, "mean_absolute_difference_in_changes_between_members_as_percent_of_their_mean_size": null}, "optB88-vdW against rev-vdW-DF2": {"on_each_member's_sign": {"agree": 0, "disagree": 0, "too_close_to_tell": 2}, "on_each_pair's_order": {"agree": 0, "disagree": 0, "too_close_to_tell": 1}, "mean_difference": 0.0, "mean_absolute_difference_as_percent_of_the_mean_size": null, "mean_absolute_difference_in_changes_between_members_as_percent_of_their_mean_size": null}, "RPBE against rev-vdW-DF2": {"on_each_member's_sign": {"agree": 0, "disagree": 0, "too_close_to_tell": 2}, "on_each_pair's_order": {"agree": 0, "disagree": 0, "too_close_to_tell": 1}, "mean_difference": 0.0, "mean_absolute_difference_as_percent_of_the_mean_size": null, "mean_absolute_difference_in_changes_between_members_as_percent_of_their_mean_size": null}}}]}